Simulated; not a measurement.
{"formula": "SrCaZnAs2", "space_group": "Cmc2_1", "property": "effective masses", "method": {"name": "r²SCAN+rVV10 without spin–orbit coupling or phonons, as the bare bands' conductivity masses, averaged over each edge's carriers at 300 K", "program": "The DFT code and BoltzTraP2 26.3.1", "known_error": "In our tests against HSE06 with spin–orbit coupling, r²SCAN's mean masses were 8% off for the electrons of 12 semiconductors and 13% off for the holes of nine, which were mostly too light."}, "notes": ["A carrier's mass is the harmonic mean over directions.", "The distance to the next band is the least at one k-point, among the states within 0.1 eV of the edge.", "Coordinates of k are in the reciprocal axes of the conventional cell."], "caution": "The crystal's structure or ground state is in some doubt; see the notes after the results.", "values": {"electron_mass_mₑ": 0.33, "electron_masses_by_direction_mₑ": {"along a": 0.15, "along c": 0.68, "along b": 1.1}, "electron_density_of_states_mass_mₑ": 0.47, "effective_density_of_conduction_states_at_300_K_per_cm3": 8e+18, "conduction_bottom_at": "zone-boundary point k = (0, 1, 0)", "distance_to_the_next_conduction_band_eV": 0.76, "hole_mass_mₑ": 0.51, "hole_masses_by_direction_mₑ": {"along c": 0.37, "along a": 0.46, "along b": 0.96}, "hole_density_of_states_mass_mₑ": 0.94, "effective_density_of_valence_states_at_300_K_per_cm3": 2.3e+19, "valence_top_at": "Γ", "distance_to_the_next_valence_band_eV": 0.0}, "structure": {"cell": {"a": 4.261, "b": 16.57, "c": 6.993}, "sites": [["Sr", "4a", 0, 0.2024, 0], ["Ca", "4a", 0, 0.025, 0.3083], ["Zn", "4a", 0, 0.408, 0.1511], ["As", "4a", 0, 0.1641, 0.5573], ["As", "4a", 0, 0.44, 0.5195]], "relaxed_in": "r²SCAN+rVV10", "starting_structure": "a guess, made by putting other elements into another crystal's structure, and relaxing or resizing it with learned potentials"}, "ground_state": {"method": "r²SCAN+rVV10", "program": "dft", "energy_above_hull_meV_per_atom": 0, "magnetic_order": "none"}, "notes_on_the_results": {"notes": ["Two bands meet at the valence top.", "The remaining notes are on the crystal's structure and ground state.", "At its size, the gap in r²SCAN+rVV10 is typically 20 to 40% too narrow, by our tests, and can be under half the real one."]}, "run_times": {"this_property": ["r²SCAN+rVV10 single point with band energies (10 atoms, 48 k-points, bands at 51 k-points): 29 s on 4 vCPUs (AMD EPYC).", "r²SCAN+rVV10 single point with band energies, 5 runs (10 atoms, 48 k-points): from 15 s (bands at 251 k-points) to 40 s (bands at 250 k-points) on 16 vCPUs (AMD EPYC), summing to 1.9 min.", "BoltzTraP2, band interpolation and Boltzmann transport (10 atoms, 5 bands, 637 irreducible k-points): 21 s on 4 vCPUs (Intel Xeon).", "Together these used 34 vCPU-minutes."]}}